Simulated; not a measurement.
{"formula": "CsAs2Te", "space_group": "P2_1/m", "property": "Bader charges", "method": {"name": "r²SCAN+rVV10, with Bader's analysis of the density", "program": "our DFT code", "known_error": "In our tests on over 100 crystals, our DFT code's and VASP's mean charges of an element differed by 0.01 e in the median, and by about 0.3 e at most, in perchlorates, where our DFT code's match a calculation with all the electrons."}, "notes": ["Sites are numbered by element in the order of the structure's list, and are given only where an element's atoms differ by 0.05 e or more.", "A Bader charge is not an oxidation state: in a salt it's usually smaller, and in an alloy it also counts how the atoms share the space.", "Our own script averages the atoms' charges, and gives any maximum of the density on a bond between two like atoms of a non-metal or metalloid to those atoms.", "The values leave out spin–orbit coupling.", "The remaining notes are on the crystal's structure and ground state.", "The gap in r²SCAN+rVV10 is typically 20 to 30% too narrow, by our tests."], "values": {"mean_charges_e": {"Cs": 0.76, "As": -0.07, "Te": -0.62}, "charges_of_unlike_sites_e": {"As1": -0.07, "As2": 0.01, "As3": -0.11, "Te1": -0.59, "Te2": -0.65}, "mean_basin_volumes_Å3": {"Cs": 38.9, "As": 26.8, "Te": 51.6}}, "structure": {"cell": {"a": 7.663, "b": 7.133, "c": 10.55, "beta": 91.6}, "sites": [["Cs", "2e", 0.0236, 0.25, 0.386], ["Cs", "2e", 0.2012, 0.25, 0.008], ["As", "2e", 0.49, 0.25, 0.2897], ["As", "2e", 0.5016, 0.25, 0.7286], ["As", "4f", 0.3889, 0.0072, 0.5808], ["Te", "2e", 0.6937, 0.25, 0.1007], ["Te", "2e", 0.8382, 0.25, 0.7334]], "relaxed_in": "r²SCAN+rVV10", "starting_structure": "a guess, made by putting other elements into another crystal's structure, and relaxing or resizing it with learned potentials"}, "ground_state": {"method": "r²SCAN+rVV10", "program": "our DFT code", "energy_above_hull_meV_per_atom": 0, "magnetic_order": "none"}, "run_times": {"this_property": ["Our DFT code, r²SCAN+rVV10 single point with Bader charges (16 atoms, 72 k-points): 20 s on 16 vCPUs (Intel Xeon)."]}}